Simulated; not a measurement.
{"series": "Wet etching by OH⁻, with 3 further water molecules: SiF–CH₂SiH₃, with F or CH₂SiH₃ on the centre", "what_changes": "the number of CH₂SiH₃ groups on the centre", "about": "These values are gathered from the members' own records, and the series may have further members that aren't given here. A pair of members is compared in the methods that have both. The methods disagree on it if two put it in opposite orders, each by more than any stated margin, and it's otherwise too close to tell if one is within that margin. Signs are counted likewise. A percentage is null where the mean size is within the margin. Agreement between methods doesn't show that they're right.", "quantities": [{"quantity": "the free-energy barrier at 25 °C, in kJ/mol, as the largest rise from the separate reactants, their complex or an intermediate", "methods_and_checks": ["Each cluster is a free molecule, whose name gives the bond that breaks after a dash, or as atoms 1 and 2 of its SMILES, and one step's rate isn't a film's etch rate. The functionals' values are def2-TZVPD single points by PySCF 2.15.1, in SMD water unless another continuum is named, on B3LYP-D4's structures, which a learned potential proposed, and with B3LYP-D4's vibrations. Any CCSD(T) is Psi4 1.11's DLPNO, with MP2's correction to the basis limit and ωB97M-V's solvation. The separate reactants are the cluster alone, and the etchant with its waters, each at 1 mol/L but for water, which is pure. Every method's barrier is along the path whose top is the lowest found by ωB97M-V, though it may start from a minimum beside that path, and every method's highest free energy is on that same path, which needn't be the lowest by the other methods. These calculations missed their check against measurements. ωB97M-V's barriers are 13 kJ/mol (17%) off on average for molecules in water, and order 49 of 53 clearly different pairs rightly, but its differences are about as far off as the measured ones are large. Against films' etch rates it's 27 kJ/mol (30%) off for Si, Ge and their compounds, and 44 (54%) too low for metals' oxides. It orders only 24 of 35 clear pairs of films rightly, and wrongly makes nitride faster than silica in dilute HF, and Ge slower than Si in H₂O₂.", "Water's own path also runs in such a bath, so a barrier above water's doesn't mean that this etchant slows the step."], "members": [{"member": "SiF₃–CH₂SiH₃", "note": "Associative.", "ωB97M-V": 137.6, "PBE0-D3(BJ)": 133.3, "r²SCAN-D4": 121.4, "LC-ωPBE-D3(BJ)": 139.6, "CCSD(T)": 145.6, "ωB97M-V in C-PCM": 132.9}, {"member": "Si(CH₂SiH₃)F₂–CH₂SiH₃", "note": "Associative.", "ωB97M-V": 121.2, "PBE0-D3(BJ)": 114.4, "r²SCAN-D4": 113.5, "LC-ωPBE-D3(BJ)": 130.3, "ωB97M-V in C-PCM": 118.6}, {"member": "Si(CH₂SiH₃)₂F–CH₂SiH₃", "note": "Associative.", "ωB97M-V": 102.5, "PBE0-D3(BJ)": 108.6, "r²SCAN-D4": 102.4, "LC-ωPBE-D3(BJ)": 119.8, "ωB97M-V in C-PCM": 94.7}], "agreement": {"margin": 4.0, "all methods": {"on_each_member's_sign": {"agree": 3, "disagree": 0}, "on_each_pair's_order": {"agree": 3, "disagree": 0}}, "PBE0-D3(BJ) against ωB97M-V": {"on_each_member's_sign": {"agree": 3, "disagree": 0}, "on_each_pair's_order": {"agree": 3, "disagree": 0}, "mean_difference": -1.67, "mean_absolute_difference_as_percent_of_the_mean_size": 4.8, "mean_absolute_difference_in_changes_between_members_as_percent_of_their_mean_size": 36.8}, "r²SCAN-D4 against ωB97M-V": {"on_each_member's_sign": {"agree": 3, "disagree": 0}, "on_each_pair's_order": {"agree": 3, "disagree": 0}, "mean_difference": -8.0, "mean_absolute_difference_as_percent_of_the_mean_size": 6.6, "mean_absolute_difference_in_changes_between_members_as_percent_of_their_mean_size": 45.9}, "LC-ωPBE-D3(BJ) against ωB97M-V": {"on_each_member's_sign": {"agree": 3, "disagree": 0}, "on_each_pair's_order": {"agree": 3, "disagree": 0}, "mean_difference": 9.47, "mean_absolute_difference_as_percent_of_the_mean_size": 7.9, "mean_absolute_difference_in_changes_between_members_as_percent_of_their_mean_size": 43.6}, "ωB97M-V in C-PCM against ωB97M-V": {"on_each_member's_sign": {"agree": 3, "disagree": 0}, "on_each_pair's_order": {"agree": 3, "disagree": 0}, "mean_difference": -5.03, "mean_absolute_difference_as_percent_of_the_mean_size": 4.2, "mean_absolute_difference_in_changes_between_members_as_percent_of_their_mean_size": 14.8}}}, {"quantity": "the path's highest free energy above the separate reactants at 25 °C, in kJ/mol", "methods_and_checks": ["Each cluster is a free molecule, whose name gives the bond that breaks after a dash, or as atoms 1 and 2 of its SMILES, and one step's rate isn't a film's etch rate. The functionals' values are def2-TZVPD single points by PySCF 2.15.1, in SMD water unless another continuum is named, on B3LYP-D4's structures, which a learned potential proposed, and with B3LYP-D4's vibrations. Any CCSD(T) is Psi4 1.11's DLPNO, with MP2's correction to the basis limit and ωB97M-V's solvation. The separate reactants are the cluster alone, and the etchant with its waters, each at 1 mol/L but for water, which is pure. Every method's barrier is along the path whose top is the lowest found by ωB97M-V, though it may start from a minimum beside that path, and every method's highest free energy is on that same path, which needn't be the lowest by the other methods. These calculations missed their check against measurements. ωB97M-V's barriers are 13 kJ/mol (17%) off on average for molecules in water, and order 49 of 53 clearly different pairs rightly, but its differences are about as far off as the measured ones are large. Against films' etch rates it's 27 kJ/mol (30%) off for Si, Ge and their compounds, and 44 (54%) too low for metals' oxides. It orders only 24 of 35 clear pairs of films rightly, and wrongly makes nitride faster than silica in dilute HF, and Ge slower than Si in H₂O₂.", "Water's own path also runs in such a bath, so a barrier above water's doesn't mean that this etchant slows the step."], "members": [{"member": "SiF₃–CH₂SiH₃", "ωB97M-V": 80.3, "PBE0-D3(BJ)": 85.0, "r²SCAN-D4": 70.3, "LC-ωPBE-D3(BJ)": 86.4, "CCSD(T)": 93.0, "ωB97M-V in C-PCM": 72.3}, {"member": "Si(CH₂SiH₃)F₂–CH₂SiH₃", "ωB97M-V": 95.4, "PBE0-D3(BJ)": 99.8, "r²SCAN-D4": 93.6, "LC-ωPBE-D3(BJ)": 111.7, "ωB97M-V in C-PCM": 88.2}, {"member": "Si(CH₂SiH₃)₂F–CH₂SiH₃", "ωB97M-V": 102.5, "PBE0-D3(BJ)": 108.6, "r²SCAN-D4": 102.4, "LC-ωPBE-D3(BJ)": 119.8, "ωB97M-V in C-PCM": 94.7}], "agreement": {"margin": 4.0, "all methods": {"on_each_member's_sign": {"agree": 3, "disagree": 0}, "on_each_pair's_order": {"agree": 3, "disagree": 0}}, "PBE0-D3(BJ) against ωB97M-V": {"on_each_member's_sign": {"agree": 3, "disagree": 0}, "on_each_pair's_order": {"agree": 3, "disagree": 0}, "mean_difference": 5.07, "mean_absolute_difference_as_percent_of_the_mean_size": 5.5, "mean_absolute_difference_in_changes_between_members_as_percent_of_their_mean_size": 7.7}, "r²SCAN-D4 against ωB97M-V": {"on_each_member's_sign": {"agree": 3, "disagree": 0}, "on_each_pair's_order": {"agree": 3, "disagree": 0}, "mean_difference": -3.97, "mean_absolute_difference_as_percent_of_the_mean_size": 4.3, "mean_absolute_difference_in_changes_between_members_as_percent_of_their_mean_size": 44.6}, "LC-ωPBE-D3(BJ) against ωB97M-V": {"on_each_member's_sign": {"agree": 3, "disagree": 0}, "on_each_pair's_order": {"agree": 3, "disagree": 0}, "mean_difference": 13.2, "mean_absolute_difference_as_percent_of_the_mean_size": 14.3, "mean_absolute_difference_in_changes_between_members_as_percent_of_their_mean_size": 50.5}, "ωB97M-V in C-PCM against ωB97M-V": {"on_each_member's_sign": {"agree": 3, "disagree": 0}, "on_each_pair's_order": {"agree": 3, "disagree": 0}, "mean_difference": -7.67, "mean_absolute_difference_as_percent_of_the_mean_size": 8.3, "mean_absolute_difference_in_changes_between_members_as_percent_of_their_mean_size": 3.6}}}]}